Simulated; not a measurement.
{"formula": "RaSrInSbO6", "space_group": "F-43m", "property": "orbital make-up of the electronic states", "method": {"name": "r²SCAN, with Löwdin's projections of the states", "program": "our DFT code", "known_error": "In our tests on 61 crystals, our DFT code and VASP agreed within 0.05 eV on a centre and 1 point on a share nine times in ten, but another choice of orbitals often changes a share by 10 to 60% of itself, and typically moves a centre by 0.1 eV, or by 0.3 for an early metal's d and 0.7 for a metal's p."}, "notes": ["Our DFT code projects the states on free atoms' orbitals, made orthogonal by Löwdin's method, and our own script averages over energy, so counts and shares are approximate.", "A shell's centre is the mean energy of the middle 80% of its filled states, over all its element's atoms, and its marks are the means around their 10% and 90% points. Its count includes its share of the bonds, so a formally empty shell has one too.", "What a shell has below the lowest energy that is counted, as in the 2s bands of N, O and F, is left out, so its count can be short.", "Energies are from the valence-band top, and states are counted down to −12 eV, or −17 for In 5s and Sb 5s. A shell may have gaps between its marks, so its centre is a mean and needn't be a level. Weight in a distant band can pull a mark far out, and the centre too.", "The shares of the highest filled and the lowest empty state are means over any states that are degenerate with them. Those within 0.3 eV can differ, since a flatter band nearby can outweigh that state.", "The rest of the states lies in shells that aren't named, such as most elements' outer s, or in no orbital, as between the atoms. Most metals' empty p shells aren't projected on, so their neighbours' counts and shares take in part of that weight.", "The empty d shells of Ra and Sr are projected on for the shares, and not for the counts.", "The d shells of Ra and Sr are wide enough to take in part of the neighbours' states, so their weight in the filled states can be too high.", "These states are calculated without spin–orbit coupling, which would split In 5p and Sb 5p.", "The remaining notes are on the crystal's structure and ground state.", "Nearly all the compounds of Ra from which the hull is built are copies of like elements' compounds, so a missing competing phase is likelier than usual.", "The gap of an oxide of Zn, Cd, In or tetravalent Sn in r²SCAN is often half the real one."], "values": {"filled_shells": {"In 5s": {"electrons_per_atom": 0.5, "centre_eV": -5.68, "lower_mark_eV": -8.3, "upper_mark_eV": -2.8}, "In 5p": {"electrons_per_atom": 0.8, "centre_eV": -3.67, "lower_mark_eV": -7.5, "upper_mark_eV": -1.4}, "Sb 5s": {"electrons_per_atom": 0.7, "centre_eV": -7.7, "lower_mark_eV": -9.5, "upper_mark_eV": -6.3}, "Sb 5p": {"electrons_per_atom": 1.1, "centre_eV": -4.32, "lower_mark_eV": -5.9, "upper_mark_eV": -2.4}, "O 2p": {"electrons_per_atom": 5.2, "centre_eV": -1.72, "lower_mark_eV": -5.0, "upper_mark_eV": -0.4}}, "shares_within_0.3_eV_of_the_valence_band_top_percent": {"O 2p": 96, "Sr 4d": 1, "the rest": 2}, "shares_within_0.3_eV_of_the_conduction_band_bottom_percent": {"In 5s": 34, "Sb 5s": 26, "O 2p": 8, "the rest": 30}, "shares_of_the_highest_filled_state_percent": {"O 2p": 99, "the rest": 1}, "shares_of_the_lowest_empty_state_percent": {"In 5s": 36, "Sb 5s": 27, "O 2p": 4, "the rest": 33}}, "structure": {"cell": {"a": 8.275}, "sites": [["Ra", "4a", 0, 0, 0], ["Sr", "4b", 0.5, 0.5, 0.5], ["In", "4c", 0.25, 0.25, 0.25], ["Sb", "4d", 0.75, 0.75, 0.75], ["O", "24g", 0.5098, 0.25, 0.25]], "relaxed_in": "r²SCAN", "starting_structure": "a guess, made by putting other elements into another crystal's structure, with its cell estimated from like compounds, by learned potentials and a fit to DFT's volumes"}, "ground_state": {"method": "r²SCAN", "program": "our DFT code", "energy_above_hull_meV_per_atom": 32, "magnetic_order": "none"}, "run_times": {"this_property": ["Our DFT code, r²SCAN single point with density of states, 2 runs (10 atoms, 6×6×6 k-mesh, 12×12×12 k-mesh for the density of states): 14 to 16 s each on 16 vCPUs (Intel Xeon).", "Of these, the runs added for the analysis of the shells (methods run: r²SCAN) used 4.3 vCPU-minutes.", "Of these, the runs added for the analysis of the band edges (methods run: r²SCAN) used 3.7 vCPU-minutes.", "A calculation may also rest on runs that weren't added for it."]}}